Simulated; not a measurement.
{"material": "Cmcm La₃TaO₇(110) on P2₁/m PbTi₃O₇(001)", "family": "junctions of semiconductors and insulators", "design": {"substrate": "PbTi3O7", "film": "La3TaO7", "fit": 1}, "method": "One abrupt interface between two stoichiometric slabs in vacuum, at 0 K, with the film strained to the substrate. Indices are on the axes of each space group's standard setting. Each crystal was relaxed beforehand in r²SCAN+rVV10 in VASP. The learned potential PET-MAD ranked its faces and endings, and with D3 chose the arrangement, and but for magnetic metals and some other magnets set the film's thinning and inner displacements and each slab's far face, which DFT holds as they are. r²SCAN+rVV10 in our DFT code (PAW, 480 eV, dipole correction) relaxed up to 6 Å on each side of the interface, and the same atoms of each slab alone, for up to three pairs of endings. The values are those of the pair with the highest work of separation less the cost of its two cuts, which is the potential's less what the bare slabs gain in DFT. Band edges are those of the unstrained bulk crystals in HSE06, plus any spin–orbit shift from r²SCAN in VASP, lined up by the atoms' potentials in each slab's middle, and followed to the interface along any field there.", "check_against_measurements": {"summary": "The valence offsets were compared with published measurements on 103 pairs, whatever face was measured, and the conduction offsets on 40, many of them derived from measured gaps. They were 0.91 and 0.93 eV off (root mean square). Half of the valence offsets were within 0.38 eV, but 19 missed by over 1 eV, and the worst by 3.9 eV. Sorted afterwards, those with a face that is said to be made neutral by a partly filled plane, or with a warning of a field, did no better than predicting no change, and those with a gap of over 6 eV were about 1.2 eV off. The work and the dipole are unchecked. About a fifth of the library was added after this comparison: most of its magnets, ordered alloys and semimetals, every crystal of over 24 atoms, and those with Pr, Nd or a noble gas.", "properties": {"valence offset": {"bar": "missed, with a mean error in a change of 0.92 eV, against a bar of 0.35 and 1.76 for predicting no change", "least_change_taken_as_resolved": "0.95 eV"}, "conduction offset": {"bar": "missed, with a mean error in a change of 0.70 eV, against a bar of 0.35 and 1.42 for predicting no change", "least_change_taken_as_resolved": "0.95 eV"}}}, "warnings": ["Nothing tests how far the two crystals would react in time, or whether this interface could be grown. Other faces, endings or oxygen contents can give very different values."], "caution": "Some of these results are doubtful; see the notes after them.", "substrate": {"formula": "PbTi3O7", "space_group": "P2_1/m", "lattice_lengths_A": [6.585, 3.808, 10.722], "face": "(001)", "cells_in_the_ending": 1, "outer_planes_before_relaxing": "O, TiO at 0.8 Å, O at 1.0 Å, Ti at 1.6 Å", "on_the_relaxed_bare_face": "each element's outermost atom lies at a depth of 0.0 Å for O, 0.7 Å for Ti and 5.8 Å for Pb", "hse06_gap_eV": 3.29, "r2scan_rvv10_gap_without_spin_orbit_coupling_eV": 2.32, "spin_orbit_coupling_included": true, "bare_ionisation_energy_eV": 7.18, "bare_electron_affinity_eV": 3.9}, "film": {"formula": "La3TaO7", "space_group": "Cmcm", "lattice_lengths_A": [11.17, 7.529, 7.749], "face": "(110)", "cells_in_the_ending": 1, "outer_planes_before_relaxing": "La, LaO at 0.6 Å, O₃ at 1.1 Å, LaO₃ at 2.8 Å (the cut goes through a plane of La₂, and leaves it partly filled, with La)", "on_the_relaxed_bare_face": "each element's outermost atom lies at a depth of 0.0 Å for La, 0.3 Å for O and 2.8 Å for Ta", "note": "The lattice lengths are the unstrained crystal's, and the bare levels the strained film's.", "hse06_gap_eV": 4.93, "r2scan_rvv10_gap_without_spin_orbit_coupling_eV": 3.94, "spin_orbit_coupling_included": true, "bare_ionisation_energy_eV": 4.42, "bare_electron_affinity_eV": -0.51}, "fit": "1 cell of La₃TaO₇(110) on 2 of PbTi₃O₇(001), with [1-10] along [100], in 50.1 Å² and 154 atoms; the film is strained by −1.7% and −2.2% in the plane and +1.6% along its normal", "values": {"valence_offset_eV": -0.31, "conduction_offset_eV": 1.33, "work_of_separation_J_per_m2": 2.56, "shortest_distance_across_A": 1.76, "interface_dipole_eV": -3.07, "alignment": "straddling (type I), with the lower conduction edge in PbTi₃O₇ and the higher valence edge in PbTi₃O₇"}, "standard_errors": {}, "definitions": {"valence_offset_eV": "The film's valence edge less the substrate's.", "conduction_offset_eV": "The film's conduction edge less the substrate's.", "work_of_separation_J_per_m2": "The energy to part the interface into two relaxed slabs, with the film still strained.", "shortest_distance_across_A": "The shortest distance between an atom of the substrate and one of the film.", "interface_dipole_eV": "How far joining raises the film's levels against the substrate's, from where a common vacuum level puts them."}, "search": ["the learned potential PET-MAD, with D3's dispersion, relaxed 96 placings of 6 pairs of endings, and has a work of separation of 2.64 J/m² for this one", "PbTi₃O₇ ends, before relaxing and in one cell of its face, in O, TiO at 0.8 Å, O at 1.0 Å, Ti at 1.6 Å", "La₃TaO₇ ends, before relaxing and in one cell of its face, in La, LaO at 0.6 Å, O₃ at 1.1 Å, LaO₃ at 2.8 Å (the cut goes through a plane of La₂, and leaves it partly filled, with La)"], "other_endings": ["in the same DFT with La₃TaO₇ ending in O, La at 0.7 Å, La at 1.1 Å, O₃ at 1.8 Å (the cut goes through a plane of La₂, and leaves it partly filled, with La), which ranks 0.99 J/m² behind: valence offset +0.45 eV, conduction offset +2.09 eV, dipole −1.16 eV and work of separation 1.35 J/m², with a bare ionisation energy of 5.58 eV for La₃TaO₇ and O–Ti nearest across (its joined cell's furthest atom, of O, moved 0.80 Å)", "in the same DFT with PbTi₃O₇ ending in PbO, TiO at 0.9 Å, O at 1.3 Å, O₂ at 2.5 Å, which ranks 1.16 J/m² behind: valence offset +0.43 eV, conduction offset +2.07 eV, dipole −1.39 eV and work of separation 1.39 J/m², with a bare ionisation energy of 6.24 eV for PbTi₃O₇ and O–Ti nearest across (its joined cell's furthest atom, of O, moved 1.32 Å; less sure, for a rearranged joined cell and the start of a reaction or of mixing)"], "bonding": "shortest distance across 1.76 Å (O–Ti, the film's atom first); contacts within 1.17 times their covalent radii and 0.7 Å of both atoms' shortest: O–Ti 4.0 per nm² at 1.76–1.78 Å, La–O 14.0 per nm² at 2.36–2.99 Å", "structure": {"cell_A": [[0.0, 6.585, 0.0], [-7.616, 0.0, 0.0], [0.0, 0.0, 53.76]], "symbols": "O Pb Ti O O O O Ti Pb O O Ti O O Ti O O Ti O O Ti O O Pb Ti O O O O Ti Pb O O Ti O O Ti O O Ti O O Ti O O Pb Ti O O O O Ti Pb O O Ti O O Ti O O Ti O O Ti O O Pb Ti O O O O Ti Pb O O Ti O O Ti O O Ti O O Ti O La La O O O O O O O La Ta Ta La O O O O O O O La La La La O O O O O O O La Ta Ta La O O O O O O O La La La La O O O O O O O La Ta Ta La O O O O O O O La La", "substrate_atoms": 88, "positions_from_the_learned_potential_A": [[-0.95, 1.17, 7.09], [-2.86, 2.67, 7.34], [-0.96, 6.39, 8.3], [-2.86, 6.57, 8.59], [-0.95, 4.56, 8.25], [-2.86, 2.52, 9.66], [-0.96, 0.56, 10.11], [-2.86, 0.78, 10.38], [-0.95, 3.82, 10.5], [-2.86, 5.47, 11.1], [-2.86, 1.13, 12.28], [-2.86, 5.73, 12.9], [-2.86, 3.81, 13.18], [-0.95, 5.81, 13.3], [-2.86, 2.18, 13.86], [-0.95, 1.92, 14.33], [-2.86, 0.09, 14.77], [-0.95, 6.42, 15.24], [-2.86, 2.79, 15.8], [-0.95, 4.78, 15.92], [-0.95, 2.87, 16.2], [-0.95, 0.89, 16.83], [-0.95, 3.15, 18.0], [-2.86, 4.88, 18.25], [-0.95, 1.28, 18.78], [-2.86, 1.48, 19.07], [-0.95, 6.07, 19.27], [-2.86, 4.05, 20.44], [-0.95, 2.05, 20.64], [-2.86, 2.26, 20.93], [-0.95, 5.24, 21.46], [-2.86, 0.38, 21.71], [-2.84, 2.64, 22.89], [-2.86, 0.67, 23.48], [-2.86, 5.35, 23.81], [-0.95, 0.73, 23.86], [-2.81, 3.73, 24.49], [-0.9, 3.49, 24.92], [-2.86, 1.57, 25.36], [-0.99, 1.32, 25.77], [-2.79, 4.31, 26.41], [-1.09, 6.34, 26.69], [-0.85, 4.43, 26.98], [-1.16, 2.38, 27.25], [-4.76, 1.17, 7.09], [-6.67, 2.67, 7.34], [-4.76, 6.39, 8.3], [-6.67, 6.57, 8.59], [-4.76, 4.56, 8.25], [-6.67, 2.52, 9.66], [-4.76, 0.56, 10.11], [-6.67, 0.78, 10.38], [-4.76, 3.82, 10.5], [-6.67, 5.47, 11.1], [-6.67, 1.13, 12.28], [-6.66, 5.73, 12.9], [-6.66, 3.81, 13.18], [-4.76, 5.81, 13.3], [-6.66, 2.18, 13.86], [-4.76, 1.92, 14.33], [-6.66, 0.09, 14.77], [-4.76, 6.42, 15.24], [-6.66, 2.79, 15.8], [-4.76, 4.78, 15.92], [-4.76, 2.87, 16.2], [-4.76, 0.89, 16.83], [-4.76, 3.15, 18.0], [-6.66, 4.88, 18.25], [-4.76, 1.28, 18.78], [-6.66, 1.48, 19.07], [-4.76, 6.07, 19.27], [-6.66, 4.05, 20.44], [-4.76, 2.05, 20.64], [-6.66, 2.26, 20.93], [-4.76, 5.24, 21.46], [-6.66, 0.38, 21.71], [-6.64, 2.64, 22.93], [-6.68, 0.71, 23.47], [-6.62, 5.37, 23.91], [-4.77, 0.77, 23.87], [-6.62, 3.75, 24.55], [-4.72, 3.42, 24.96], [-6.68, 1.54, 25.5], [-4.78, 1.37, 25.73], [-6.59, 4.18, 26.59], [-4.63, 6.35, 26.57], [-4.51, 4.38, 27.04], [-4.64, 2.36, 27.41], [-1.7, 4.23, 46.67], [-6.98, 0.76, 46.28], [-3.3, 3.03, 46.44], [-7.46, 2.86, 46.14], [-4.95, 0.2, 45.56], [-1.5, 6.5, 45.83], [-7.12, 5.84, 44.29], [-4.93, 4.27, 43.84], [-1.78, 4.28, 44.28], [-3.49, 2.4, 44.21], [-1.45, 6.21, 43.83], [-5.24, 6.16, 43.75], [-7.17, 3.3, 43.67], [-5.62, 1.52, 43.36], [-1.16, 1.5, 43.52], [-3.32, 6.49, 43.35], [-5.54, 5.93, 41.78], [-1.11, 5.76, 41.96], [-3.31, 2.67, 41.76], [-7.18, 2.91, 41.37], [-3.37, 4.92, 41.18], [-1.47, 1.62, 40.7], [-5.28, 1.63, 40.7], [-7.18, 4.91, 40.23], [-3.37, 0.34, 40.03], [-7.18, 0.57, 39.69], [-4.98, 4.05, 39.47], [-1.75, 4.07, 39.47], [-7.18, 3.39, 37.98], [-4.99, 1.77, 37.91], [-1.77, 1.78, 37.92], [-3.37, 6.55, 37.72], [-1.47, 3.68, 37.53], [-5.28, 3.68, 37.53], [-7.18, 0.81, 37.34], [-5.55, 5.59, 37.14], [-1.17, 5.58, 37.14], [-3.37, 3.96, 37.08], [-5.58, 3.31, 35.59], [-1.18, 3.3, 35.59], [-3.37, 0.2, 35.37], [-7.18, 0.44, 35.03], [-3.37, 2.45, 34.83], [-1.47, 5.74, 34.36], [-5.28, 5.74, 34.36], [-7.18, 2.44, 33.89], [-3.37, 4.35, 33.54], [-7.16, 4.71, 33.29], [-4.96, 1.57, 33.24], [-1.74, 1.41, 33.34], [-7.15, 0.9, 31.78], [-4.99, 5.86, 31.8], [-1.78, 5.88, 31.68], [-3.38, 4.21, 31.18], [-1.46, 1.24, 31.39], [-5.2, 1.16, 31.34], [-7.22, 5.04, 30.93], [-5.73, 3.0, 30.76], [-1.11, 3.12, 31.28], [-3.34, 1.62, 30.78], [-5.49, 0.54, 29.52], [-1.04, 0.8, 29.55], [-4.04, 4.82, 28.71], [-0.55, 4.42, 28.72], [-3.15, 0.6, 28.39], [-6.86, 2.17, 28.61]], "relaxed_positions_A": [[-0.95, 1.17, 7.09], [-2.86, 2.67, 7.34], [-0.96, 6.39, 8.3], [-2.86, 6.57, 8.59], [-0.95, 4.56, 8.25], [-2.86, 2.52, 9.66], [-0.96, 0.56, 10.11], [-2.86, 0.78, 10.38], [-0.95, 3.82, 10.5], [-2.86, 5.47, 11.1], [-2.86, 1.13, 12.28], [-2.86, 5.73, 12.9], [-2.86, 3.81, 13.18], [-0.95, 5.81, 13.3], [-2.86, 2.18, 13.86], [-0.95, 1.92, 14.33], [-2.86, 0.09, 14.77], [-0.95, 6.42, 15.24], [-2.86, 2.79, 15.8], [-0.95, 4.78, 15.92], [-0.95, 2.87, 16.2], [-0.95, 0.89, 16.83], [-0.95, 3.15, 18.0], [-2.86, 4.88, 18.25], [-0.95, 1.28, 18.78], [-2.86, 1.48, 19.07], [-0.95, 6.07, 19.27], [-2.86, 4.05, 20.44], [-0.95, 2.05, 20.64], [-2.86, 2.26, 20.93], [-0.95, 5.24, 21.46], [-2.86, 0.38, 21.71], [-2.84, 2.64, 22.87], [-2.87, 0.67, 23.49], [-2.87, 5.35, 23.8], [-0.95, 0.73, 23.87], [-2.81, 3.72, 24.49], [-0.9, 3.5, 24.9], [-2.86, 1.6, 25.34], [-0.99, 1.32, 25.78], [-2.79, 4.3, 26.4], [-1.11, 6.35, 26.69], [-0.84, 4.44, 26.98], [-1.15, 2.4, 27.25], [-4.76, 1.17, 7.09], [-6.67, 2.67, 7.34], [-4.76, 6.39, 8.3], [-6.67, 6.57, 8.59], [-4.76, 4.56, 8.25], [-6.67, 2.52, 9.66], [-4.76, 0.56, 10.11], [-6.67, 0.78, 10.38], [-4.76, 3.82, 10.5], [-6.67, 5.47, 11.1], [-6.67, 1.13, 12.28], [-6.66, 5.73, 12.9], [-6.66, 3.81, 13.18], [-4.76, 5.81, 13.3], [-6.66, 2.18, 13.86], [-4.76, 1.92, 14.33], [-6.66, 0.09, 14.77], [-4.76, 6.42, 15.24], [-6.66, 2.79, 15.8], [-4.76, 4.78, 15.92], [-4.76, 2.87, 16.2], [-4.76, 0.89, 16.83], [-4.76, 3.15, 18.0], [-6.66, 4.88, 18.25], [-4.76, 1.28, 18.78], [-6.66, 1.48, 19.07], [-4.76, 6.07, 19.27], [-6.66, 4.05, 20.44], [-4.76, 2.05, 20.64], [-6.66, 2.26, 20.93], [-4.76, 5.24, 21.46], [-6.66, 0.38, 21.71], [-6.64, 2.64, 22.91], [-6.68, 0.71, 23.48], [-6.62, 5.37, 23.87], [-4.77, 0.77, 23.87], [-6.62, 3.76, 24.55], [-4.72, 3.42, 24.95], [-6.68, 1.55, 25.47], [-4.79, 1.38, 25.75], [-6.58, 4.21, 26.54], [-4.62, 6.36, 26.57], [-4.52, 4.39, 27.05], [-4.66, 2.38, 27.41], [-1.7, 4.24, 46.73], [-6.98, 0.77, 46.34], [-3.3, 3.04, 46.5], [-7.46, 2.87, 46.2], [-4.95, 0.21, 45.62], [-1.5, 6.51, 45.89], [-7.12, 5.85, 44.35], [-4.93, 4.28, 43.9], [-1.78, 4.3, 44.34], [-3.49, 2.42, 44.27], [-1.45, 6.22, 43.89], [-5.24, 6.17, 43.81], [-7.17, 3.32, 43.73], [-5.62, 1.53, 43.42], [-1.16, 1.51, 43.58], [-3.32, 6.5, 43.42], [-5.54, 5.94, 41.84], [-1.11, 5.77, 42.02], [-3.31, 2.68, 41.82], [-7.18, 2.92, 41.43], [-3.37, 4.93, 41.24], [-1.47, 1.63, 40.76], [-5.28, 1.64, 40.76], [-7.18, 4.93, 40.29], [-3.37, 0.35, 40.09], [-7.18, 0.59, 39.75], [-4.98, 4.06, 39.53], [-1.75, 4.08, 39.53], [-7.18, 3.4, 38.04], [-4.99, 1.79, 37.97], [-1.77, 1.79, 37.98], [-3.37, 6.56, 37.78], [-1.47, 3.69, 37.59], [-5.28, 3.69, 37.59], [-7.18, 0.82, 37.4], [-5.55, 5.6, 37.2], [-1.17, 5.59, 37.2], [-3.37, 3.97, 37.14], [-5.58, 3.32, 35.65], [-1.18, 3.31, 35.65], [-3.36, 0.21, 35.43], [-7.18, 0.45, 35.09], [-3.37, 2.46, 34.89], [-1.47, 5.75, 34.42], [-5.28, 5.75, 34.42], [-7.18, 2.46, 33.95], [-3.37, 4.37, 33.57], [-7.17, 4.72, 33.33], [-4.96, 1.58, 33.28], [-1.75, 1.43, 33.36], [-7.15, 0.92, 31.8], [-5.0, 5.87, 31.83], [-1.79, 5.89, 31.7], [-3.39, 4.22, 31.24], [-1.48, 1.25, 31.43], [-5.21, 1.17, 31.39], [-7.22, 5.05, 30.98], [-5.73, 3.02, 30.8], [-1.1, 3.12, 31.24], [-3.35, 1.63, 30.83], [-5.49, 0.56, 29.54], [-1.07, 0.79, 29.56], [-4.04, 4.83, 28.7], [-0.5, 4.45, 28.71], [-3.2, 0.61, 28.45], [-6.91, 2.17, 28.7]], "largest_force_eV_per_A": 0.04}, "notes_on_the_results": {"warnings": ["La₃TaO₇'s bare levels, and so the dipole, are those of its partly filled plane, and may be far from a real surface's. So may the line-up, where the crystals hardly bond.", "The joined cell has rearranged, moving an atom of La in La₃TaO₇ by 2.1 Å, and another search could end elsewhere."]}, "run_times": ["structure search with the learned potential PET-MAD and D3 (154 atoms): 620 s on 16 vCPUs (AMD EPYC).", "r²SCAN+rVV10 potentials and edges of a bulk crystal in our DFT code, 2 runs (22 atoms): 7 to 18 s each on 16 vCPUs (AMD EPYC).", "HSE06 band edges of a bulk crystal in our DFT code, 2 runs (22 atoms): 7 to 10 s each on 60 vCPUs (AMD EPYC).", "r²SCAN+rVV10 relaxation of a slab in our DFT code, 7 runs (66 to 154 atoms): 51 to 464 s each on 16 vCPUs (AMD EPYC, Intel Xeon).", "r²SCAN+rVV10 single point of a slab in our DFT code, 7 runs (66 to 154 atoms): 51 to 408 s each on 16 vCPUs (AMD EPYC, Intel Xeon)."]}